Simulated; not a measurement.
{"formula": "KYP2S7", "space_group": "P2_1/c", "property": "orbital make-up of the electronic states", "method": {"name": "r²SCAN, with Löwdin's projections of the states", "program": "our DFT code", "known_error": "In our tests on 61 crystals, our DFT code and VASP agreed within 0.05 eV on a centre and 1 point on a share nine times in ten, but another choice of orbitals often changes a share by 10 to 60% of itself, and typically moves a centre by 0.1 eV, or by 0.3 for an early metal's d and 0.7 for a metal's p."}, "notes": ["Our DFT code projects the states on free atoms' orbitals, made orthogonal by Löwdin's method, and our own script averages over energy, so counts and shares are approximate.", "A shell's centre is the mean energy of the middle 80% of its filled states, over all its element's atoms, and its marks are the means around their 10% and 90% points. Its count includes its share of the bonds, so a formally empty shell has one too.", "Energies are from the valence-band top, and states are counted down to −17 eV. A shell may have gaps between its marks, so its centre is a mean and needn't be a level. Weight in a distant band can pull a mark far out, and the centre too.", "The shares of the highest filled and the lowest empty state are means over any states that are degenerate with them. Those within 0.3 eV can differ, since a flatter band nearby can outweigh that state.", "The rest of the states lies in shells that aren't named, such as most elements' outer s, or in no orbital, as between the atoms. Most metals' empty p shells aren't projected on, so their neighbours' counts and shares take in part of that weight.", "The d shell of Y is wide enough to take in part of the neighbours' states, so its weight in the filled states can be too high.", "The remaining notes are on the crystal's structure and ground state.", "The gap in r²SCAN is typically 20 to 30% too narrow, by our tests."], "structure": {"cell": {"a": 9.625, "b": 12.375, "c": 9.006, "beta": 90.15}, "sites": [["K", "4e", 0.1082, 0.1908, 0.1298], ["Y", "4e", 0.3582, 0.6426, 0.6073], ["P", "4e", 0.2252, 0.6052, 0.9766], ["P", "4e", 0.3203, 0.0346, 0.8018], ["S", "4e", 0.1296, 0.7105, 0.1129], ["S", "4e", 0.1318, 0.5569, 0.7887], ["S", "4e", 0.171, 0.5298, 0.4305], ["S", "4e", 0.2553, 0.0494, 0.5771], ["S", "4e", 0.353, 0.192, 0.8538], ["S", "4e", 0.4083, 0.6763, 0.9213], ["S", "4e", 0.4951, 0.5557, 0.3212]], "relaxed_in": "r²SCAN", "starting_structure": "a guess, made by putting other elements into another crystal's structure, and relaxing or resizing it with learned potentials"}, "values": {"filled_shells": {"K 3p": {"electrons_per_atom": 6.0, "centre_eV": -12.88, "lower_mark_eV": -13.0, "upper_mark_eV": -12.6}, "Y 4d": {"electrons_per_atom": 1.7, "centre_eV": null, "lower_mark_eV": null, "upper_mark_eV": -0.6}, "P 3p": {"electrons_per_atom": 2.8, "centre_eV": null, "lower_mark_eV": null, "upper_mark_eV": -3.7}, "S 3p": {"electrons_per_atom": 4.6, "centre_eV": -2.12, "lower_mark_eV": -5.7, "upper_mark_eV": -0.4}}, "shares_within_0.3_eV_of_the_valence_band_top_percent": {"S 3p": 95, "Y 4d": 2, "P 3p": 1, "the rest": 3}, "shares_within_0.3_eV_of_the_conduction_band_bottom_percent": {"S 3p": 39, "Y 4d": 19, "P 3p": 7, "the rest": 35}, "shares_of_the_highest_filled_state_percent": {"S 3p": 95, "Y 4d": 2, "P 3p": 1, "the rest": 3}, "shares_of_the_lowest_empty_state_percent": {"S 3p": 37, "Y 4d": 22, "P 3p": 8, "the rest": 33}}, "ground_state": {"method": "r²SCAN", "program": "our DFT code", "energy_above_hull_meV_per_atom": 0, "magnetic_order": "none"}, "notes_on_the_results": {"notes": ["Part of Y 4d lies far down, among the s bands, which pull its lower mark down to −11.4 eV, and can pull its centre too, which comes out at −2.97 eV, so neither is given as a value.", "Part of P 3p lies far down, among the s bands, which pull its lower mark down to −12.8 eV, and can pull its centre too, which comes out at −7.41 eV, so neither is given as a value.", "The highest energy at which K 3p holds most of the states is −12.80 eV, and the next band begins 0.15 eV above that."]}, "run_times": {"this_property": ["Our DFT code, r²SCAN single point with density of states (44 atoms, 3×3×3 k-mesh, 180-point k-mesh for the density of states): 9.3 min on 16 vCPUs (Intel Xeon)."]}}